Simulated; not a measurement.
{"formula": "K2MnP2S7", "space_group": "P-1", "property": "band gap", "method": {"name": "HSE06, without phonons or spin–orbit coupling", "program": "dft", "known_error": "In our tests on 44 magnetic insulators of 3d metals, HSE06 missed the measured gap, mostly an edge of absorption, by 0.7 eV on average, and was usually too wide."}, "notes": ["Whether the gap is direct is judged in the zone of the magnetic cell, which is twice as large as the crystal's primitive cell and folds its bands.", "The remaining notes are on the crystal's structure and ground state.", "r²SCAN+rVV10 can choose the wrong magnetic order, or give one to a crystal that really has none."], "structure": {"cell": {"a": 8.384, "b": 8.765, "c": 8.853, "alpha": 72.6, "beta": 73.62, "gamma": 74.24}, "sites": [["K", "2i", 0.1579, 0.0498, 0.1161], ["K", "2i", 0.1626, 0.619, 0.5374], ["Mn", "2i", 0.4911, 0.325, 0.1974], ["P", "2i", 0.1881, 0.6053, 0.1097], ["P", "2i", 0.4419, 0.9427, 0.4361], ["S", "2i", -0.0213, 0.7323, 0.2231], ["S", "2i", 0.1901, 0.9977, 0.4944], ["S", "2i", 0.2033, 0.3582, 0.2023], ["S", "2i", 0.2137, 0.6791, 0.8625], ["S", "2i", 0.4152, 0.6221, 0.1491], ["S", "2i", 0.4603, 0.2996, 0.497], ["S", "2i", 0.4608, 0.9582, 0.8044]], "relaxed_in": "r²SCAN+rVV10", "starting_structure": "a guess, made by putting other elements into another crystal's structure, and relaxing or resizing it with learned potentials"}, "values": {"band_gap_eV": 1.23, "gap_type": "direct", "least_direct_gap_eV": 1.23}, "ground_state": {"method": "r²SCAN+rVV10", "program": "dft", "energy_above_hull_meV_per_atom": 0, "band_gap_eV": 0.61, "magnetic_order": "antiferromagnetic"}, "run_times": {"this_property": ["HSE06 single point with band energies (48 atoms, 4 k-points, bands at 6 k-points, spin-polarised): 3.5 min on 32 vCPUs (Intel Xeon)."]}}